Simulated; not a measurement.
{"formula": "LiBaLaS3", "space_group": "Pnma", "property": "Bader charges", "method": {"name": "r²SCAN, with Bader's analysis of the density", "program": "our DFT code", "known_error": "In our tests on over 100 crystals, our DFT code's and VASP's mean charges of an element differed by 0.01 e in the median, and by about 0.3 e at most, in perchlorates, where our DFT code's match a calculation with all the electrons."}, "notes": ["Sites are numbered by element in the order of the structure's list, and are given only where an element's atoms differ by 0.05 e or more.", "A Bader charge is not an oxidation state: in a salt it's usually smaller, and in an alloy it also counts how the atoms share the space.", "Our own script averages the atoms' charges, and gives any maximum of the density on a bond between two like atoms of a non-metal or metalloid to those atoms.", "The remaining notes are on the crystal's structure and ground state.", "The gap in r²SCAN is typically 20 to 30% too narrow, by our tests."], "caution": "The crystal's structure or ground state is in some doubt; see the notes after the results.", "values": {"mean_charges_e": {"Li": 0.87, "Ba": 1.47, "La": 1.94, "S": -1.43}, "charges_of_unlike_sites_e": {"S1": -1.39, "S2": -1.46, "S3": -1.43}, "mean_basin_volumes_Å3": {"Li": 3.3, "Ba": 26.4, "La": 21.3, "S": 31.6}}, "structure": {"cell": {"a": 11.445, "b": 4.343, "c": 11.734}, "sites": [["Li", "4c", 0.2495, 0.25, 0.2097], ["Ba", "4c", 0.1816, 0.25, 0.4947], ["La", "4c", 0.0088, 0.25, 0.8212], ["S", "4c", 0.1115, 0.25, 0.0564], ["S", "4c", 0.2713, 0.25, 0.7934], ["S", "4c", 0.4513, 0.25, 0.153]], "relaxed_in": "r²SCAN", "starting_structure": "a guess, made by putting other elements into another crystal's structure, and relaxing or resizing it with learned potentials"}, "ground_state": {"method": "r²SCAN", "program": "our DFT code", "energy_above_hull_meV_per_atom": 0, "magnetic_order": "none"}, "notes_on_the_results": {"notes": ["The remaining notes are on the crystal's structure and ground state.", "Learned potentials relaxed some other structures of this formula and put them higher, and DFT didn't calculate them, so one may still be lower."]}, "run_times": {"this_property": ["Our DFT code, r²SCAN single point with Bader charges (24 atoms, 84 k-points): 17 s on 16 vCPUs (Intel Xeon)."]}}